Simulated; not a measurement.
{"subject": "Segregation of Mg to the Σ19 (116)[1-10] symmetric tilt boundary of Mo (bcc)", "series": ["Guests at the Σ19 (116)[1-10] symmetric tilt boundary of Mo (bcc), in which the guest changes", "Mg at the grain boundaries of Mo (bcc), in which the boundary changes", "Mg at the Σ19 (116)[1-10] symmetric tilt boundary of bcc metals, in which the host changes"], "method": "Plane-wave PAW r²SCAN, at a cutoff of 450 eV, with no spin–orbit coupling, zero-point energy or entropy. The periodic cell has 108 sites and one guest for every 0.61 nm² of the boundary, 8.2 Å from its images. Its size is fixed, and its second boundary, whose atoms are held, is 14.1 Å away. The learned potential PET-MAD proposed forms at the boundary from 30 starts. r²SCAN relaxed 7 of those forms, mostly the likeliest to be lowest. The perfect crystal, in a cell of 128 sites, was searched likewise. The starts had the guest both on sites and in holes, and an atom that it replaces goes to the perfect crystal. A guest beside a vacancy wasn't tried, and a large one may lie lower there. Relaxations ran to 0.015 eV/Å, looser than the program's default, on 6 k-points with a Gaussian smearing of 0.25 eV. Each energy is a single point on 32 k-points, at a smearing of 0.15 eV, with a search for lower electronic states, extrapolated to no smearing. In those the program solves a few k-points and interpolates to the rest, which isn't its default, and the search's trials take a coarser mesh. The other cells' meshes are about as dense. The other methods are such single points on r²SCAN's lowest structures, scaled to their own volume of Mo: PBEsol (300 eV, lengths × 0.9932) and RPBE (300 eV, lengths × 1.008). Neighbours are an element's atoms up to 1.25 times as far as its nearest. A segregation energy is a form's energy less that of the guest's lowest form in the perfect crystal, so a negative one means that the boundary binds it. Whether the guest would dissolve or precipitate isn't tested.", "known_errors": "In our tests on 14 cases in metals, twice the area moved the lowest segregation energy by 0.04 eV on average (6% of the mean size, and at most 0.20 eV), and the change in the work of separation by 0.05 eV on average (5% of the mean size, and at most 0.39 eV). Harder searches on other potentials found a form over 0.05 eV lower, in the bulk or at the boundary, in none of 40 random cases, and on the faces in 1 of 40.", "lab_check": "This sort missed its lab check, of segregation energies in metals. Differences between guests' enthalpies in one metal were off by 0.43 eV, or 139% of their measured size. The median of three of our higher-energy boundaries stood for a polycrystal. Ours is the lowest site's energy at 0 K, while a measurement is made hot, and averages over many sites.", "clean_boundary": {"method": "r²SCAN", "crystal": "bcc", "sigma": 19, "disorientation_deg": 26.53, "energy_J_m2": 2.155, "excess_volume_A": 0.3, "work_of_separation_J_m2": 4.65, "roomiest_hole_radius_A": 2.23, "roomiest_hole_radius_in_the_bulk_A": 1.76, "repeat_in_coincidence_cells": 1, "found_by": "A search of 2,052 trials on interatomic potentials, ranked by the learned PET-MAD, varied the grains' slide, the boundary's number of atoms and its repeat, at the crystal's composition. r²SCAN relaxed the lowest candidates, and this is the lowest of those that ended soundly, or the simplest that ties with it. Another form lies within 3% of its energy."}, "in_the_perfect_crystal": [{"form": "in place of Mo", "r²SCAN": {"site_without_the_guest": {"neighbours": "14 Mo at a mean 2.91 Å", "Voronoi_volume_A3": 15.6}, "guest_to_neighbours_A": {"Mo": [2.78, 2.78, 2.78, 2.78, 2.78, 2.78, 2.78, 2.78, 3.12, 3.12, 3.12, 3.12, 3.12, 3.12]}, "guest_Voronoi_volume_A3": 16.1, "largest_move_of_the_host_A": 0.05, "guest_Bader_charge_e": 1.56}}], "at_the_boundary": [{"form": "in place of Mo, 1.0 Å from the plane (the roomiest site)", "such_places_per_nm2": 3.27, "r²SCAN": {"site_without_the_guest": {"neighbours": "11 Mo at a mean 2.99 Å", "Voronoi_volume_A3": 19.6}, "guest_off_that_site_A": 0.46, "guest_to_neighbours_A": {"Mo": [2.72, 2.9, 2.92, 3.05, 3.05, 3.11, 3.11, 3.15, 3.15, 3.28, 3.39, 3.39]}, "guest_Voronoi_volume_A3": 20.6, "largest_move_of_the_host_A": 0.17, "guest_Bader_charge_e": 1.56, "segregation_energy_eV": -0.99}}, {"form": "in place of Mo, 1.6 Å from the plane", "such_places_per_nm2": 3.27, "r²SCAN": {"site_without_the_guest": {"neighbours": "11 Mo at a mean 2.92 Å", "Voronoi_volume_A3": 18.3}, "guest_off_that_site_A": 0.45, "guest_to_neighbours_A": {"Mo": [2.73, 2.85, 2.92, 3.03, 3.03, 3.04, 3.04, 3.12, 3.21, 3.21, 3.27, 3.27]}, "guest_Voronoi_volume_A3": 20.3, "largest_move_of_the_host_A": 0.35, "guest_Bader_charge_e": 1.55, "segregation_energy_eV": -0.87}}, {"form": "in place of Mo, 3.1 Å from the plane", "such_places_per_nm2": 3.27, "r²SCAN": {"site_without_the_guest": {"neighbours": "13 Mo at a mean 2.89 Å", "Voronoi_volume_A3": 15.9}, "guest_off_that_site_A": 0.4, "guest_to_neighbours_A": {"Mo": [2.73, 2.78, 2.92, 2.96, 2.97, 2.97, 2.99, 2.99, 3.16, 3.16, 3.29, 3.3]}, "guest_Voronoi_volume_A3": 19.6, "largest_move_of_the_host_A": 1.13, "guest_Bader_charge_e": 1.54, "segregation_energy_eV": -0.36}}, {"form": "in place of Mo, 0.5 Å from the plane", "such_places_per_nm2": 3.27, "r²SCAN": {"site_without_the_guest": {"neighbours": "14 Mo at a mean 2.96 Å", "Voronoi_volume_A3": 16.9}, "guest_to_neighbours_A": {"Mo": [2.82, 2.82, 2.82, 2.85, 2.85, 2.88, 2.93, 2.96, 3.06, 3.06, 3.12, 3.12, 3.26, 3.31]}, "guest_Voronoi_volume_A3": 17.6, "largest_move_of_the_host_A": 0.1, "guest_Bader_charge_e": 1.55, "segregation_energy_eV": -0.32}}, {"form": "in place of Mo, 1.1 Å from the plane", "such_places_per_nm2": 3.27, "r²SCAN": {"site_without_the_guest": {"neighbours": "10 Mo at a mean 2.84 Å", "Voronoi_volume_A3": 16.5}, "guest_to_neighbours_A": {"Mo": [2.76, 2.81, 2.81, 2.81, 2.86, 2.86, 2.97, 3.01, 3.01, 3.03, 3.18, 3.18, 3.24, 3.32]}, "guest_Voronoi_volume_A3": 17.5, "largest_move_of_the_host_A": 0.19, "guest_Bader_charge_e": 1.55, "segregation_energy_eV": -0.15}}, {"form": "in place of Mo, 0.5 Å from the plane (the tightest site)", "such_places_per_nm2": 3.27, "r²SCAN": {"site_without_the_guest": {"neighbours": "11 Mo at a mean 2.75 Å", "Voronoi_volume_A3": 14.7}, "guest_to_neighbours_A": {"Mo": [2.62, 2.64, 2.64, 2.64, 2.66, 2.67, 2.67, 2.77, 2.82, 3.1, 3.1]}, "guest_Voronoi_volume_A3": 15.1, "largest_move_of_the_host_A": 0.12, "guest_Bader_charge_e": 1.51, "segregation_energy_eV": -0.09}}], "lowest_form": {"segregation_energy_eV": {"r²SCAN": -0.99, "PBEsol": -0.96, "RPBE": -0.94}, "agreement": "The methods agree on the sign. In r²SCAN, PBEsol and RPBE the boundary binds the guest. They span 0.05 eV, or 5% of the largest."}, "cohesion": {"method": "The cell is parted at the weakest cut that was found for the clean boundary (others may be as weak) by 13 Å of vacuum, with a dipole correction, and relaxed. The change in the work of separation is the guest's energy on the faces less that in its lowest form at the boundary (Rice and Wang's measure), so a positive one strengthens it and a negative one embrittles it. This is ideal brittle parting, with no plasticity, and it matters only as far as the guest gathers there. r²SCAN relaxed 3 of the potential's forms on the faces. Some places that would also draw an added Mo atom out of the perfect crystal aren't counted for an added guest.", "lab_check": "This sort passed its lab check, of the sign of a guest's effect on cohesion in metals. Most of those measurements are loose, and the size of the change is unchecked.", "with_the_guest_in_its_lowest_form_on_or_just_under_either_face": {"form": "in place of Mo, in the outermost plane of a face", "r²SCAN": {"site_without_the_guest": {"neighbours": "5 Mo at a mean 2.67 Å"}, "guest_off_that_site_A": 0.5, "guest_to_neighbours_A": {"Mo": [2.87, 2.92, 2.92, 2.95, 3.19, 3.19, 3.23, 3.23, 3.43]}, "largest_move_of_the_host_A": 0.07, "guest_Bader_charge_e": 1.33, "change_in_work_function_eV": -0.06, "segregation_energy_eV": -2.29}, "change_in_work_of_separation_eV_per_guest": {"r²SCAN": -1.3, "PBEsol": -1.35, "RPBE": -1.15}, "at_this_coverage": {"r²SCAN": {"J_m2": -0.34, "percent_of_the_clean_work": -7.3}}, "agreement": "The methods agree on the sign. In r²SCAN, PBEsol and RPBE it lowers the work of separation of the boundary. They span 0.20 eV, or 15% of the largest."}, "with_the_guest_left_where_that_cut_finds_it": {"form": "in place of Mo, 0.5 Å beneath the outermost plane of a face, though open to the vacuum", "r²SCAN": {"site_without_the_guest": {"neighbours": "8 Mo at a mean 2.81 Å"}, "guest_off_that_site_A": 0.45, "guest_to_neighbours_A": {"Mo": [2.89, 2.95, 2.95, 2.96, 2.96, 3.19, 3.19, 3.26, 3.26, 3.43]}, "largest_move_of_the_host_A": 0.47, "guest_Bader_charge_e": 1.42, "change_in_work_function_eV": 0.22, "segregation_energy_eV": -1.61}, "change_in_work_of_separation_eV_per_guest": {"r²SCAN": -0.63, "PBEsol": -0.67, "RPBE": -0.52}, "at_this_coverage": {"r²SCAN": {"J_m2": -0.16, "percent_of_the_clean_work": -3.5}}, "agreement": "The methods agree on the sign. In r²SCAN, PBEsol and RPBE it lowers the work of this parting, which isn't the easiest. They span 0.15 eV, or 22% of the largest."}}, "structure": {"about": "The lowest form at the boundary, relaxed in r²SCAN, in Å, from the guest outwards. The boundary is normal to z.", "cell": [[4.456, 6.867, 0.0], [-4.456, 6.867, 0.0], [0.0, 0.0, 28.196]], "atoms": "Mg 0.00 0.00 0.00; Mo 0.00 -2.72 -0.06; Mo 0.00 2.35 -1.70; Mo 0.00 2.42 1.64; Mo -2.19 2.12 -0.05; Mo 2.19 2.12 -0.05; Mo -2.26 0.31 2.12; Mo 2.26 0.31 2.12; Mo -2.26 0.24 -2.19; Mo 2.26 0.24 -2.19; Mo 0.00 -1.83 2.73; Mo 2.23 -2.19 1.31; Mo -2.23 -2.19 1.31; Mo 0.00 -1.92 -2.82; Mo -2.22 -2.28 -1.44; Mo 2.21 -2.29 -1.44; Mo 0.00 0.67 3.66; Mo 0.00 0.57 -3.72; Mo 0.00 4.31 -0.08; Mo 0.00 -4.48 1.64; Mo -2.24 2.71 -3.25; Mo 2.24 2.71 -3.25; Mo 2.23 2.81 3.18; Mo -2.23 2.81 3.18; Mo 0.00 -4.61 -1.64; Mo -2.22 -1.50 4.25; Mo 2.23 -1.50 4.25; Mo 2.22 -1.58 -4.34; Mo -2.22 -1.58 -4.34; Mo 0.00 4.94 -2.83; Mo 0.00 3.19 4.72; Mo 0.00 3.09 -4.79; Mo 0.00 5.00 2.75; Mo -2.22 1.02 5.22; Mo 2.22 1.02 5.22; Mo -2.22 0.92 -5.30; Mo 2.22 0.92 -5.30; Mo 0.00 -1.15 5.74; Mo 0.00 -1.24 -5.83; Mo 0.00 -3.68 4.70; Mo 0.00 -3.78 -4.77; Mo 0.00 6.86 0.44; Mo 0.00 1.37 6.74; Mo 0.00 1.27 -6.81; Mo 0.00 -6.22 3.66; Mo 0.00 -6.31 -3.74; Mo -2.23 -3.31 6.25; Mo 2.23 -3.31 6.25; Mo 2.23 -3.42 -6.32; Mo -2.23 -3.42 -6.32; Mo -2.23 -0.77 7.30; Mo 2.23 -0.77 7.30; Mo 2.23 -0.88 -7.36; Mo -2.23 -0.88 -7.36; Mo 0.00 5.63 -5.83; Mo 0.00 5.72 5.74; Mo 0.00 -2.95 7.78; Mo 0.00 -3.05 -7.86; Mo 0.00 -5.49 6.74; Mo 0.00 3.92 7.78; Mo 0.00 3.82 -7.86; Mo 2.23 1.75 8.28; Mo -2.23 1.75 8.28; Mo -2.23 1.64 -8.36; Mo 2.23 1.64 -8.36; Mo 0.00 -0.42 8.81; Mo 0.00 -5.59 -6.82; Mo 0.00 -0.52 -8.91; Mo -2.23 -2.58 9.33; Mo 2.23 -2.58 9.33; Mo 0.00 2.08 9.76; Mo -2.23 -2.69 -9.39; Mo 2.23 -2.69 -9.39; Mo 0.00 1.99 -9.86; Mo -2.23 -0.06 10.38; Mo 2.23 -0.06 10.38; Mo -2.23 -0.16 -10.44; Mo 2.23 -0.16 -10.44; Mo 0.00 -4.78 9.76; Mo 0.00 6.45 8.81; Mo 0.00 6.35 -8.91; Mo 0.00 -4.87 -9.87; Mo 0.00 -2.19 10.85; Mo 0.00 -2.32 -10.93; Mo 2.23 2.43 11.26; Mo -2.23 2.43 11.26; Mo 2.23 2.33 -11.35; Mo -2.23 2.33 -11.35; Mo 0.00 4.67 10.86; Mo 0.00 4.55 -10.93; Mo 0.00 0.28 11.93; Mo 0.00 0.19 -12.03; Mo 2.23 -1.77 12.47; Mo -2.23 -1.77 12.47; Mo -2.23 -1.91 -12.47; Mo 2.23 -1.91 -12.47; Mo 0.00 2.79 12.64; Mo 0.00 2.70 -12.80; Mo 0.00 -4.07 12.64; Mo 0.00 -4.17 -12.80; Mo 0.00 -6.59 11.93; Mo 0.00 -6.67 -12.03; Mo 2.23 0.49 -13.64; Mo -2.23 0.49 -13.64; Mo 0.00 -1.63 14.03; Mo 2.23 3.06 14.02; Mo -2.23 3.06 14.02; Mo 0.00 5.23 14.03"}, "run_times": ["relaxations with the learned potential PET-MAD, which propose the guest's sites, 3 runs (108 to 128 atoms): 90 to 144 s each on 16 vCPUs (AMD EPYC, Intel Xeon).", "r²SCAN relaxation, 20 runs (108 to 129 atoms): 177 to 4,517 s each on 8 vCPUs (AMD EPYC, Intel Xeon).", "r²SCAN single point, with a search for lower electronic states, in the DFT code, 8 runs (108 to 128 atoms): 340 to 1,941 s each on 16 vCPUs (AMD EPYC, Intel Xeon).", "r²SCAN single point, with a search for lower electronic states, in the DFT code, 3 runs (108 to 128 atoms): 39 to 74 s each on one H100.", "PBEsol stresses of the perfect crystal, for its lattice, in the DFT code (1 atoms): 5 s on 16 vCPUs (AMD EPYC).", "PBEsol single point, with a search for lower electronic states, in the DFT code (128 atoms): 26 s on one H100.", "PBEsol single point, with a search for lower electronic states, in the DFT code (128 atoms): 144 s on 16 vCPUs (AMD EPYC).", "RPBE stresses of the perfect crystal, for its lattice, in the DFT code (1 atoms): 4 s on 16 vCPUs (AMD EPYC).", "RPBE single point, with a search for lower electronic states, in the DFT code (128 atoms): 25 s on one H200.", "RPBE single point, with a search for lower electronic states, in the DFT code (128 atoms): 100 s on 16 vCPUs (AMD EPYC).", "PBEsol single point, with a search for lower electronic states, in the DFT code, 5 runs (108 atoms): 562 to 1,330 s each on 8 vCPUs (AMD EPYC, Intel Xeon).", "RPBE single point, with a search for lower electronic states, in the DFT code, 5 runs (108 atoms): 507 to 858 s each on 8 vCPUs (AMD EPYC, Intel Xeon).", "r²SCAN single point, with a search for lower electronic states, in the DFT code (108 atoms): 53 s on one H200."]}